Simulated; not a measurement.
{"formula": "Na8As2Po", "space_group": "Immm", "property": "effective masses", "method": {"name": "r²SCAN+rVV10 without spin–orbit coupling or phonons, as the bare bands' conductivity masses, averaged over each edge's carriers at 300 K", "program": "The DFT code and BoltzTraP2 26.3.1", "known_error": "In our tests against HSE06 with spin–orbit coupling, r²SCAN's mean masses were 8% off for the electrons of 12 semiconductors and 13% off for the holes of nine, which were mostly too light."}, "notes": ["A carrier's mass is the harmonic mean over directions.", "The distance to the next band is the least at one k-point, among the states within 0.1 eV of the edge.", "Spin–orbit coupling on its heavy atoms can change the masses markedly.", "Coordinates of k are in the reciprocal axes of the conventional cell.", "The remaining notes are on the crystal's structure and ground state.", "Nearly all the compounds of Po from which the hull is built are copies of like elements' compounds, so a missing competing phase is likelier than usual."], "caution": "The crystal's structure or ground state is in some doubt; see the notes after the results.", "structure": {"cell": {"a": 4.923, "b": 7.455, "c": 14.964}, "sites": [["Na", "4g", 0, 0.3047, 0], ["Na", "4i", 0, 0, 0.1693], ["Na", "8l", 0, 0.2215, 0.3357], ["As", "4j", 0.5, 0, 0.3192], ["Po", "2b", 0, 0.5, 0.5]], "relaxed_in": "r²SCAN+rVV10", "starting_structure": "a guess, made by putting other elements into another crystal's structure, with its cell estimated from like compounds, by learned potentials and a fit to DFT's volumes"}, "values": {"electron_mass_mₑ": 0.11, "electron_masses_by_direction_mₑ": {"along b": 0.1, "along a": 0.11, "along c": 0.12}, "electron_density_of_states_mass_mₑ": 0.1, "effective_density_of_conduction_states_at_300_K_per_cm3": 8.3e+17, "conduction_bottom_at": "Γ", "distance_to_the_next_conduction_band_eV": 1.85, "hole_mass_mₑ": 0.81, "hole_masses_by_direction_mₑ": {"along a": 0.32, "along b": 2.2, "along c": 11}, "hole_density_of_states_mass_mₑ": 1.7, "effective_density_of_valence_states_at_300_K_per_cm3": 5.5e+19, "valence_top_at": "zone-boundary point k = (0, 0, 1)", "distance_to_the_next_valence_band_eV": 0.13}, "ground_state": {"method": "r²SCAN+rVV10", "program": "dft", "energy_above_hull_meV_per_atom": 17, "magnetic_order": "none"}, "notes_on_the_results": {"notes": ["The remaining notes are on the crystal's structure and ground state.", "Spin–orbit coupling narrows the gap in r²SCAN+rVV10 little, if at all. In our tests on such compounds of Pb, Bi or Po, that gap was typically 20 to 30% narrower than HSE06's, which may itself be too wide."]}, "run_times": {"this_property": ["r²SCAN+rVV10 single point with band energies, 6 runs (11 atoms, 120 k-points): from 7 s (bands at 42 k-points) to 27 s (bands at 253 k-points) on 16 vCPUs, summing to 2.0 min.", "BoltzTraP2, band interpolation and Boltzmann transport (11 atoms, 5 bands, 674 irreducible k-points): 15 s on 4 vCPUs (Intel Xeon).", "Together these used 33 vCPU-minutes."]}}